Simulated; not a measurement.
{"property": "local vibrational modes of a defect", "host": "zinc-blende GaAs", "formula": "GaAs", "defect": "As on a site of Ga paired with Be on a site of Ga", "symbol": "As_Ga–Be_Ga", "charge": "-1", "space_group_of_the_host": "F-43m", "series": ["Local modes of Be on a site of Ga paired with another defect, in zinc-blende GaAs", "Local modes of As_Ga–Be_Ga in zinc-blende GaAs, by charge", "Local modes of As_Ga–Be_Ga(-1) across hosts"], "method": "Every value is calculated by DFT, and not measured, in the plane-wave PAW program VASP 6.6.1, and is in the meta-GGA r²SCAN unless it's under another method's name. The cell has 64 sites, on the lattice of r²SCAN in our DFT code, with a shifted 2×2×2 k-mesh, a cutoff of 500 eV and the PAW files As_GW, Be and Ga_d_GW. Its charge has a uniform background, and its forces no correction for that. Each run began with a rough one in PBEsol, from neutral atoms, whose mismatch in charge can set off a BRMIX warning there. The form and spin that it starts from were the lowest at this charge in HSE06, in a search of many sites, shapes and spins in our DFT code, on an earlier build, in which this charge is stable for some Fermi levels. That leaves out states whose carrier spreads into the host's bands. Such a search misses a lower form in about 4% of cases. r²SCAN relaxed that start, and moved the light atom (Be#1) by ±0.02 Å along three axes. The other force constants began as the perfect supercell's in r²SCAN, with guessed springs for new bonds. Those that a local mode needs were then calculated, by further moves along it, until at least 95% of it lay along calculated moves. That analysis is by our own code. To compare methods, r²SCAN, the screened hybrid HSE06 and the GGAs PBEsol and RPBE were each set to relax the defect in a cell of 64 sites with one k-point, and to move it there along the highest of those modes, up to three (only the highest of a degenerate set), allowing for a small change in their shape. All keep that one lattice. Each method's own would change its values. There is no dispersion term, spin–orbit coupling, temperature or zero-point expansion of the lattice.", "lab_check": "For modes of heavier atoms, r²SCAN passed a check against 45 measured lines in semiconductors, with none in an oxide. It found no mode for one. Its harmonic values of the rest were 2.0% off on average and 9% at worst, and its changes between defects in one host were 8% off, with the right sign in 269 of the 270 that were over 3%. HSE06 was about 2% off, and PBEsol and RPBE 3 to 4% too low. Over both H and heavier atoms, 45 isotope shifts were 4.6% off. Most of the measured lines were read in abstracts, reviews and tables, and no mode in a gap of the host's bands was among them.", "known_error": "No larger cell was tried in this host. In silicon, a cell of this size with this k-mesh mostly gave wavenumbers up to 3% lower than one of 216 sites, and another structure for H beside Pt or Ag. Harder PAW files at 950 eV changed 115 defects' modes by 0.5% on average and 7% at most. Moving every atom changed three defects' by at most 0.2%. A mode near a band's edge can count as local in one cell and not in another, and one can be missed if it's weakly localised, above all in a gap, or if it lies mostly on a displaced neighbour. Under 1,000 cm⁻¹ HSE06's values, which come from its forces, are now and then rough. ", "definitions": "A local mode here lies outside the perfect crystal's phonon bands (over 1% above their top, or in a gap and 2.5% clear of them), and has at least 30% of its kinetic energy on the light atoms and their neighbours. The defect's other atoms may have modes of their own, which are given apart, and only where they were calculated and lie over 2% above the bands. The point group is that of the atoms within about 3 Å of the defect, to 0.05 Å. Modes that it makes degenerate are given as one, at their mean, since the cell's shape and its k-points can split them, and can lower the point group too. Wavenumbers are harmonic unless they're called anharmonic, and are for each element's commonest isotope. Whether a mode shows in infrared absorption or Raman scattering isn't calculated. A light atom's force constants and own wavenumbers are with every other atom held, along its three principal axes, and aren't lines of a spectrum. Its quartiles are those of the wavenumbers among which its kinetic energy along that axis is shared once all atoms move. Inside the host's bands these are rough, since they rest mostly on the perfect crystal's force constants, and are no sharp lines. A small v is a vacancy.", "structure_in_r²SCAN": {"shape": "One As lies on a 4-fold site of Ga, with 4 As at 2.58 to 2.62 Å. One Be lies on a 4-fold site of Ga, with 4 As at 2.27 to 2.29 Å. Those two atoms are 4.00 Å apart.", "point_group": "Cs", "atoms_Å": {"Be#1": "0.000 0.000 0.000", "As#2": "1.267 1.400 1.267", "As#3": "-1.299 1.345 -1.299", "As#4": "-1.313 -1.312 1.347", "As#5": "1.347 -1.312 -1.313", "As#6": "2.827 0.044 2.827"}, "largest_force_left_eV/Å": 0.009}, "electrons_in_r²SCAN": {"net_spin_μB": 0, "least_gap_within_one_spin_at_the_k_point_eV": 0.87, "energies_of_other_net_spins_above_it_unrelaxed_with_64_sites_and_one_k_point_eV": {"2 μB": 1.04}}, "top_of_the_host's_phonon_bands_in_r²SCAN": "285 cm⁻¹, from the force constants of a perfect cell of 216 sites. Those lack the long-range field of the longest longitudinal optical waves, which may lie higher, or in a gap. Without that field a gap among the optical bands can also close, and a mode in it then isn't listed.", "local_modes": [{"r²SCAN_wavenumber_cm⁻¹": 475, "degeneracy": 1, "lies": "67% above the host's phonon bands", "shares_of_its_kinetic_energy": {"Be#1": 0.93, "As#3": 0.03}, "moves_for_a_longest_of_1": {"Be#1": "0.15 -0.98 0.10", "As#3": "-0.03 0.04 -0.03"}, "changes_of_bonds_with_those_moves": {"Be#1–As#2": 0.5, "Be#1–As#3": 0.78, "Be#1–As#5": -0.64, "Be#1–As#4": -0.57}, "direction_of_Be#1's_move": "11° from a ⟨100⟩ direction", "by_method_with_64_sites_and_one_k_point_cm⁻¹": {"r²SCAN": 462, "HSE06": 470, "PBEsol": 475, "RPBE": 497}, "methods'_range_as_%_of_their_mean": 7.3}, {"r²SCAN_wavenumber_cm⁻¹": 470, "degeneracy": 1, "lies": "65% above the host's phonon bands", "shares_of_its_kinetic_energy": {"Be#1": 0.93, "As#4": 0.03, "As#5": 0.03}, "moves_for_a_longest_of_1": {"Be#1": "0.76 0.05 -0.65", "As#4": "-0.04 -0.03 0.04", "As#5": "-0.04 0.03 0.04"}, "changes_of_bonds_with_those_moves": {"Be#1–As#2": -0.1, "Be#1–As#5": -0.85, "Be#1–As#4": 0.91}, "direction_of_Be#1's_move": "6° from a ⟨110⟩ direction", "by_method_with_64_sites_and_one_k_point_cm⁻¹": {"r²SCAN": 490, "HSE06": 500, "PBEsol": 499, "RPBE": 521}, "methods'_range_as_%_of_their_mean": 6.1}, {"r²SCAN_wavenumber_cm⁻¹": 469, "degeneracy": 1, "lies": "64% above the host's phonon bands", "shares_of_its_kinetic_energy": {"Be#1": 0.93, "As#2": 0.04, "As#3": 0.02}, "moves_for_a_longest_of_1": {"Be#1": "-0.63 -0.18 -0.76", "As#2": "0.04 0.05 0.04", "As#3": "0.03 -0.03 0.04"}, "changes_of_bonds_with_those_moves": {"Be#1–As#2": 0.95, "Be#1–As#3": -0.74, "Be#1–As#5": -0.18}, "direction_of_Be#1's_move": "12° from a ⟨110⟩ direction", "note": "In a cell of 64 sites with one k-point it changed its shape, or by over 6%, so its value is less sure, and the methods aren't compared on it."}], "light_atoms_in_r²SCAN": [{"atom": "Be#1", "neighbours_Å": {"As#2": 2.274, "As#3": 2.277, "As#5": 2.293, "As#4": 2.293}, "principal_axes": [{"axis": "0.12 -0.99 0.06", "force_constant_eV/Å²": 7.01, "own_wavenumber_cm⁻¹": 460, "quartiles_cm⁻¹": [480, 480, 480]}, {"axis": "0.78 0.06 -0.62", "force_constant_eV/Å²": 6.86, "own_wavenumber_cm⁻¹": 455, "quartiles_cm⁻¹": [470, 470, 470]}, {"axis": "0.61 0.12 0.78", "force_constant_eV/Å²": 6.82, "own_wavenumber_cm⁻¹": 454, "quartiles_cm⁻¹": [470, 470, 470]}]}], "bonds_by_method_with_64_sites_and_one_k_point_Å": {"mean from Be#1 to As#2, As#3, As#5 and As#4": {"r²SCAN": 2.299, "HSE06": 2.292, "PBEsol": 2.286, "RPBE": 2.271}}, "host_crystal": {"primitive_cell_Å": ["2.8340 -2.8341 0.0000", "-2.8340 0.0000 -2.8340", "2.8340 2.8341 0.0000"], "supercell_matrices": {"64 sites": [[2, 4, 2], [2, 0, 2], [2, 0, -2]]}}, "run_times": ["r²SCAN relaxation, force constants and local modes, in VASP, in the small cell, on a 2×2×2 k-mesh (64 atoms): 2,510 s on 32 vCPUs (Intel Xeon).", "r²SCAN relaxation and displacements, in VASP, in the small cell (64 atoms): 1,358 s on 16 vCPUs (Intel Xeon).", "HSE06 relaxation and displacements, in VASP, in the small cell (64 atoms): 1,495 s on 32 vCPUs (AMD EPYC).", "PBEsol relaxation and displacements, in VASP, in the small cell (64 atoms): 389 s on 16 vCPUs (AMD EPYC).", "RPBE relaxation and displacements, in VASP, in the small cell (64 atoms): 617 s on 16 vCPUs (AMD EPYC).", "r²SCAN single point at another spin, in VASP, in the small cell (64 atoms): 140 s on 32 vCPUs (AMD EPYC)."]}